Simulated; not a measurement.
{"series": "The 180° wall on (100), with the tetragonal pattern kept and the polar layers in register, moving so that each oxygen stays within its own tetrahedron of cations, with a vacancy of O, neutral, at (0.25, 0.25, 0.25) of the non-polar parent's cell, in a supercell of 192 sites", "what_changes": "the crystal", "about": "These values are gathered from the members' own records, and the series may have further members that aren't given here. A pair of members is compared in the methods that have both. The methods disagree on it if two put it in opposite orders, each by more than any stated margin, and it's otherwise too close to tell if one is within that margin. Signs are counted likewise. A percentage is null where the mean size is within the margin. Agreement between methods doesn't show that they're right.", "quantities": [{"quantity": "the defect's binding energy to the wall, in eV", "methods_and_checks": ["Plane-wave PAW DFT at 0 K in the DFT code. The structures are r²SCAN+rVV10's, and the other methods are single points on those, scaled to their own lattices. No measured binding energy was found. In cells of 1.5 to 2.25 times the area, those of 54 cases in wurtzites changed on average by 7% of their mean size (one more took another form), three in PbTiO₃ by 27% and nine in HfO₂ by 23%."], "members": [{"member": "HfO₂", "note": "A free wall's step shifts one domain by 0.7 Å against the other. The fixed cell hinders that, which favours places midway through a step. The clean barrier in this cell is 12% below that of the same wall in its narrowest cell, for equal areas.", "r²SCAN+rVV10": 0.045, "r²SCAN": 0.036, "PBEsol": 0.031, "LDA": 0.04, "HSE06": 0.026}, {"member": "Hf₀.₅Zr₀.₅O₂ (ordered, in planes that alternate along c)", "note": "A free wall's step shifts one domain by 0.6 Å against the other. The fixed cell hinders that, which favours places midway through a step. The clean barrier in this cell is 11% below that of the same wall in its narrowest cell, for equal areas.", "r²SCAN+rVV10": 0.015, "r²SCAN": 0.008, "PBEsol": 0.002, "LDA": 0.009, "HSE06": 0.005}], "agreement": {"margin": 0.02, "all methods": {"on_each_member's_sign": {"agree": 1, "disagree": 0, "too_close_to_tell": 1}, "on_each_pair's_order": {"agree": 1, "disagree": 0}}, "r²SCAN against r²SCAN+rVV10": {"on_each_member's_sign": {"agree": 1, "disagree": 0, "too_close_to_tell": 1}, "on_each_pair's_order": {"agree": 1, "disagree": 0}, "mean_difference": -0.008, "mean_absolute_difference_as_percent_of_the_mean_size": 26.7, "mean_absolute_difference_in_changes_between_members_as_percent_of_their_mean_size": 6.7}, "PBEsol against r²SCAN+rVV10": {"on_each_member's_sign": {"agree": 1, "disagree": 0, "too_close_to_tell": 1}, "on_each_pair's_order": {"agree": 1, "disagree": 0}, "mean_difference": -0.0135, "mean_absolute_difference_as_percent_of_the_mean_size": 45.0, "mean_absolute_difference_in_changes_between_members_as_percent_of_their_mean_size": 3.3}, "LDA against r²SCAN+rVV10": {"on_each_member's_sign": {"agree": 1, "disagree": 0, "too_close_to_tell": 1}, "on_each_pair's_order": {"agree": 1, "disagree": 0}, "mean_difference": -0.0055, "mean_absolute_difference_as_percent_of_the_mean_size": 18.3, "mean_absolute_difference_in_changes_between_members_as_percent_of_their_mean_size": 3.3}, "HSE06 against r²SCAN+rVV10": {"on_each_member's_sign": {"agree": 1, "disagree": 0, "too_close_to_tell": 1}, "on_each_pair's_order": {"agree": 1, "disagree": 0}, "mean_difference": -0.0145, "mean_absolute_difference_as_percent_of_the_mean_size": 48.3, "mean_absolute_difference_in_changes_between_members_as_percent_of_their_mean_size": 30.0}}}, {"quantity": "the barrier of the step through the defect, as the mean of its two directions, less the clean wall's, in eV", "methods_and_checks": ["Plane-wave PAW DFT at 0 K in the DFT code. The structures are r²SCAN+rVV10's, and the other methods are single points on those, scaled to their own lattices. These barriers are for a periodic cell, and none has been checked against a measurement. In AlN eight defects' effects on one changed by 100% of their mean size, on average, in a cell of twice the area."], "members": [{"member": "HfO₂", "note": "A free wall's step shifts one domain by 0.7 Å against the other. The fixed cell hinders that, which favours places midway through a step. The clean barrier in this cell is 12% below that of the same wall in its narrowest cell, for equal areas.", "r²SCAN+rVV10": -0.018, "r²SCAN": -0.016, "PBEsol": -0.019, "LDA": -0.027, "HSE06": -0.016}, {"member": "Hf₀.₅Zr₀.₅O₂ (ordered, in planes that alternate along c)", "note": "A free wall's step shifts one domain by 0.6 Å against the other. The fixed cell hinders that, which favours places midway through a step. The clean barrier in this cell is 11% below that of the same wall in its narrowest cell, for equal areas.", "r²SCAN+rVV10": -0.024, "r²SCAN": -0.022, "PBEsol": -0.023, "LDA": -0.032, "HSE06": -0.022}], "agreement": {"margin": 0.02, "all methods": {"on_each_member's_sign": {"agree": 1, "disagree": 0, "too_close_to_tell": 1}, "on_each_pair's_order": {"agree": 0, "disagree": 0, "too_close_to_tell": 1}}, "r²SCAN against r²SCAN+rVV10": {"on_each_member's_sign": {"agree": 1, "disagree": 0, "too_close_to_tell": 1}, "on_each_pair's_order": {"agree": 0, "disagree": 0, "too_close_to_tell": 1}, "mean_difference": 0.002, "mean_absolute_difference_as_percent_of_the_mean_size": 9.5, "mean_absolute_difference_in_changes_between_members_as_percent_of_their_mean_size": null}, "PBEsol against r²SCAN+rVV10": {"on_each_member's_sign": {"agree": 1, "disagree": 0, "too_close_to_tell": 1}, "on_each_pair's_order": {"agree": 0, "disagree": 0, "too_close_to_tell": 1}, "mean_difference": 0.0, "mean_absolute_difference_as_percent_of_the_mean_size": 4.8, "mean_absolute_difference_in_changes_between_members_as_percent_of_their_mean_size": null}, "LDA against r²SCAN+rVV10": {"on_each_member's_sign": {"agree": 1, "disagree": 0, "too_close_to_tell": 1}, "on_each_pair's_order": {"agree": 0, "disagree": 0, "too_close_to_tell": 1}, "mean_difference": -0.0085, "mean_absolute_difference_as_percent_of_the_mean_size": 40.5, "mean_absolute_difference_in_changes_between_members_as_percent_of_their_mean_size": null}, "HSE06 against r²SCAN+rVV10": {"on_each_member's_sign": {"agree": 1, "disagree": 0, "too_close_to_tell": 1}, "on_each_pair's_order": {"agree": 0, "disagree": 0, "too_close_to_tell": 1}, "mean_difference": 0.002, "mean_absolute_difference_as_percent_of_the_mean_size": 9.5, "mean_absolute_difference_in_changes_between_members_as_percent_of_their_mean_size": null}}}, {"quantity": "the highest climb to pass the defect, in the harder direction, less the clean wall's barrier, in eV", "methods_and_checks": ["Plane-wave PAW DFT at 0 K in the DFT code. The structures are r²SCAN+rVV10's, and the other methods are single points on those, scaled to their own lattices. These barriers are for a periodic cell, and none has been checked against a measurement. In AlN eight defects' effects on one changed by 100% of their mean size, on average, in a cell of twice the area."], "members": [{"member": "HfO₂", "note": "A free wall's step shifts one domain by 0.7 Å against the other. The fixed cell hinders that, which favours places midway through a step. The clean barrier in this cell is 12% below that of the same wall in its narrowest cell, for equal areas.", "r²SCAN+rVV10": 0.1, "r²SCAN": 0.09, "PBEsol": 0.087, "LDA": 0.097, "HSE06": 0.075}, {"member": "Hf₀.₅Zr₀.₅O₂ (ordered, in planes that alternate along c)", "note": "A free wall's step shifts one domain by 0.6 Å against the other. The fixed cell hinders that, which favours places midway through a step. The clean barrier in this cell is 11% below that of the same wall in its narrowest cell, for equal areas.", "r²SCAN+rVV10": 0.11, "r²SCAN": 0.101, "PBEsol": 0.105, "LDA": 0.114, "HSE06": 0.093}], "agreement": {"margin": 0.02, "all methods": {"on_each_member's_sign": {"agree": 2, "disagree": 0}, "on_each_pair's_order": {"agree": 0, "disagree": 0, "too_close_to_tell": 1}}, "r²SCAN against r²SCAN+rVV10": {"on_each_member's_sign": {"agree": 2, "disagree": 0}, "on_each_pair's_order": {"agree": 0, "disagree": 0, "too_close_to_tell": 1}, "mean_difference": -0.0095, "mean_absolute_difference_as_percent_of_the_mean_size": 9.0, "mean_absolute_difference_in_changes_between_members_as_percent_of_their_mean_size": null}, "PBEsol against r²SCAN+rVV10": {"on_each_member's_sign": {"agree": 2, "disagree": 0}, "on_each_pair's_order": {"agree": 0, "disagree": 0, "too_close_to_tell": 1}, "mean_difference": -0.009, "mean_absolute_difference_as_percent_of_the_mean_size": 8.6, "mean_absolute_difference_in_changes_between_members_as_percent_of_their_mean_size": null}, "LDA against r²SCAN+rVV10": {"on_each_member's_sign": {"agree": 2, "disagree": 0}, "on_each_pair's_order": {"agree": 0, "disagree": 0, "too_close_to_tell": 1}, "mean_difference": 0.0005, "mean_absolute_difference_as_percent_of_the_mean_size": 3.3, "mean_absolute_difference_in_changes_between_members_as_percent_of_their_mean_size": null}, "HSE06 against r²SCAN+rVV10": {"on_each_member's_sign": {"agree": 2, "disagree": 0}, "on_each_pair's_order": {"agree": 0, "disagree": 0, "too_close_to_tell": 1}, "mean_difference": -0.021, "mean_absolute_difference_as_percent_of_the_mean_size": 20.0, "mean_absolute_difference_in_changes_between_members_as_percent_of_their_mean_size": null}}}]}